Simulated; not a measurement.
{"reaction": "ZrF4 + Si2Cl6 → Zr(SiCl3)F3 + SiCl3F", "what": "Silylation in the gas: F on Zr changes places with SiCl3 on the Si of Si2Cl6.", "about": "One reaction of two uncharged molecules in the gas. The first is a precursor for atomic layer or chemical vapour deposition, a fragment of one or the product of its earlier exchanges, and the other a co-reactant, etchant, by-product or radical that it may meet. Such reactions run where doses overlap, and are only analogues of those on a surface. The reaction was listed by rule, so the same pair may react faster in another way, and its molecules may never have been made. Each is taken as a monomer, though some, such as BH3 and many of Al's, dimerise. Formulas show which atoms are joined, and no multiple bonds.", "method": {"program": "PySCF 2.15.1, in Gaussian basis sets with density fitting. Elements beyond Kr have scalar-relativistic core potentials, and lighter ones no relativity.", "search": "The learned potential OrbMol-v2 searched each molecule's shapes, conformers and spins. It sought the path from random guesses with the bonds half made, and by drawing the free molecules together, and followed each saddle down on both sides. Isomers of one complex are taken to interconvert freely.", "structures": "The lowest few forms of each molecule and the lowest path's saddles were relaxed in ωB97X-D3(BJ), in def2-TZVP with def2-SVP on C and H. So were that path's intermediates, and the reactants' complex and the deepest one where the potential binds them by over 34 kJ/mol, in one whole spin. That functional also gave the harmonic vibrations (by finite differences), the dipoles, the Mayer bond orders and the Hirshfeld charges, whose free atoms are spherical, spin-restricted Hartree–Fock ones.", "energies": "Single points on those structures in def2-TZVPD, with no counterpoise correction. ωB97M-V is the main method, and each molecule has the spin that is lowest in it. Open shells are unrestricted, and so is a singlet saddle, pair's complex or molecule with a partly filled d shell, where ωB97X-D3(BJ) finds that lower. Those states were tested for stability only in that functional, from which the others start. The d⁰ molecules of Cr, Ru and Os were tested too, unless a doubt says otherwise, but are taken as open shells only where all four functionals prefer that by 8 kJ/mol or more, since exact exchange favours it. Other singlet molecules are restricted and untested. r²SCAN has no exact exchange, and usually puts barriers too low. Spin–orbit coupling is left out, but for the levels of free O, OH and halogen atoms, which are from separate first-order PBE0 runs in our DFT code.", "CCSD(T)": "On restricted Hartree–Fock orbitals with a frozen core, in def2-TZVPP, plus MP2's change on going to def2-QZVPP. It isn't extrapolated to a complete basis. Transition metals' outer s and p shells, and the d shells of Ga to Br and In to I, are correlated in these valence bases with no counterpoise correction, which overbinds their saddles and complexes (by up to 26 kJ/mol, or 39%, in a few tests in MP2).", "thermal_terms": "Ideal gases at 1 bar, of rigid rotors with unscaled harmonic vibrations, each in one conformer. The entropy of modes under about 100 cm⁻¹ is damped by Grimme's formula. All the methods share these terms."}, "known_errors": ["Against measurements on small molecules, ωB97M-V missed three of our five marks. Its reaction enthalpies are off by 7 kJ/mol on average (8%) in 27 cases with no transition metal, which passed, and by 20 (24%) in 14 with one, which missed. Its 16 rates of abstraction are off threefold on average, which passed. Its 12 other rates are off twentyfold, and their changes between like cases by 106%, which missed. The worst are its only two of transition metals: Ti(NMe2)4 with NH3 is ten million times too slow, for no known reason, and Fe(CO)4 with H2, which changes spin, 20,000 times too fast. Its 20 activation energies are off by 7 kJ/mol (42%), which missed. In that order CCSD(T), which lacks that Ti case, is off by 6%, 16%, elevenfold, eightfold and 21%. Four more cases have no calculated rate. Nearly all the rates are of silanes and germanes, and none is of Mo, W, Ru, Rh or Ir, nor of an exchange between centres, a silylation, an addition to an oxo or a transfer of O.", "In 47 random cases with a rate, most of them small, a separate search from other random starts gave one over ten times higher in 1 (2%), by 300,000 times, and over ten times lower in 2.", "DFT refines only the potential's lowest saddle for a stage, unless that fails. "], "molecules": {"ZrF4": {"spin": "singlet", "reacting_bonds": ["Zr–F 1.90 Å, order 0.92"], "charges_e": ["Zr +1.06"], "dipole_D": 0.01, "symmetry_number": 12}, "Si2Cl6": {"spin": "singlet", "reacting_bonds": ["Si–Si 2.31 Å, order 0.90"], "charges_e": ["Si +0.24"], "dipole_D": 0.0, "symmetry_number": 6}, "Zr(SiCl3)F3": {"spin": "singlet", "reacting_bonds": ["Zr–Si 2.68 Å, order 0.73"], "charges_e": ["Zr +0.80"], "dipole_D": 0.8, "symmetry_number": 1}, "SiCl3F": {"spin": "singlet", "reacting_bonds": ["Si–F 1.58 Å, order 1.18"], "charges_e": ["Si +0.42"], "dipole_D": 0.54, "symmetry_number": 3}}, "reaction_enthalpy_at_298_K_kJ_mol": {"ωB97M-V": 69.2, "PW6B95-D3(BJ)": 69.4, "PBE0-D3(BJ)": 80.3, "r²SCAN-D4": 74.3, "CCSD(T)": 69.5, "range": "11.1 kJ/mol, 15% of their mean size", "signs": "agree"}, "of_which_zero_point_kJ_mol": 0.8, "reaction_entropy_at_298_K_J_mol_K": 26.7, "ωB97M-V_reaction_free_energy_at_1_bar_kJ_mol": {"100 °C": 59.1, "200 °C": 56.3, "300 °C": 53.4, "400 °C": 50.6}, "paths": [{"whole_spin": "singlet", "tries": 216, "path": "The lowest found, which DFT didn't confirm whole, so it has no rate. A lower one may exist.", "another_search": "Those tries were in two searches, of which the other found no path.", "stages": [{"no_saddle_in_DFT": "The potential has one between the reactants' complex and the products' complex. DFT converged one from it, but its descents didn't reach those minima.", "electronic_energy_of_the_potentials_saddle_over_the_free_reactants_kJ_mol": {"ωB97M-V": 144.2, "PW6B95-D3(BJ)": 139.5, "PBE0-D3(BJ)": 154.0, "r²SCAN-D4": 144.7, "range": "14.5 kJ/mol, 10% of their mean size", "signs": "agree"}}], "lowest_complexes_found": [{"what": "the products' complex", "enthalpy_over_the_free_reactants_at_298_K_kJ_mol": {"ωB97M-V": 29.6, "PW6B95-D3(BJ)": 29.4, "PBE0-D3(BJ)": 48.3, "r²SCAN-D4": 38.6, "range": "18.9 kJ/mol, 52% of their mean size", "signs": "agree"}, "entropy_at_298_K_J_mol_K": -147.2, "parting": ["Zr–F 2.44 Å, order 0.13", "Si–Si 4.20 Å, order 0.00"], "forming": ["Zr–Si 2.71 Å, order 0.67", "Si–F 1.62 Å, order 0.95"], "other_bonds_between_the_two": ["Zr–Cl 2.69 Å, order 0.42"], "charge_on_the_first_reactants_atoms_e": -0.19}]}], "notes_on_the_results": {"doubts": ["In the product an atom bridges the metal and a Si (Si–Cl 2.19 Å, order 0.86), which its formula doesn't show."]}, "run_times": ["search over shapes, conformers and spins, with the learned potential OrbMol-v2, 4 runs (5 to 8 atoms): 18 to 23 s each on 4 vCPUs (AMD EPYC).", "ωB97X-D3(BJ) relaxations and vibrations, and single points in four functionals, in PySCF, 4 runs (5 to 8 atoms): 78 to 679 s each on 8 vCPUs (AMD EPYC).", "search for a reaction's path, with the learned potential OrbMol-v2, 2 runs (13 atoms): 381 to 455 s each on 16 vCPUs (AMD EPYC).", "ωB97X-D3(BJ) relaxation of a complex, its vibrations, and single points in four functionals, in PySCF, 2 runs (13 atoms): 1,612 to 2,015 s each on 32 vCPUs (AMD EPYC).", "ωB97X-D3(BJ) saddle search and vibrations, and single points in four functionals, in PySCF (13 atoms): 6,657 s on 32 vCPUs (AMD EPYC).", "CCSD(T) in a triple-zeta basis, and MP2 in that and a quadruple-zeta one, in PySCF, 2 runs (5 atoms): 151 to 212 s each on 8 vCPUs (AMD EPYC).", "CCSD(T) in a triple-zeta basis, and MP2 in that and a quadruple-zeta one, in PySCF, 2 runs (8 atoms): 1,452 to 1,850 s each on 16 vCPUs (AMD EPYC)."]}